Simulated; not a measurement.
{"material": "R-3m NaHF₂(01-12) on Ia-3 Lu₂O₃(100)", "family": "junctions of semiconductors and insulators", "design": {"substrate": "Lu2O3", "film": "NaHF2", "fit": 1}, "method": "One abrupt interface between two stoichiometric slabs in vacuum, at 0 K, with the film strained to the substrate. Indices are on the axes of each space group's standard setting. Each crystal was relaxed beforehand in r²SCAN+rVV10 in VASP. The learned potential PET-MAD ranked its faces and endings, and with D3 chose the arrangement, and but for magnetic metals and some other magnets set the film's thinning and inner displacements and each slab's far face, which DFT holds as they are. r²SCAN+rVV10 in our DFT code (PAW, 480 eV, dipole correction) relaxed up to 6 Å on each side of the interface, and the same atoms of each slab alone, for up to three pairs of endings. The values are those of the pair with the highest work of separation less the cost of its two cuts, which is the potential's less what the bare slabs gain in DFT. Band edges are those of the unstrained bulk crystals in HSE06, plus any spin–orbit shift from r²SCAN in VASP, lined up by the atoms' potentials in each slab's middle, and followed to the interface along any field there.", "check_against_measurements": {"summary": "The valence offsets were compared with published measurements on 103 pairs, whatever face was measured, and the conduction offsets on 40, many of them derived from measured gaps. They were 0.91 and 0.93 eV off (root mean square). Half of the valence offsets were within 0.38 eV, but 19 missed by over 1 eV, and the worst by 3.9 eV. Sorted afterwards, those with a face that is said to be made neutral by a partly filled plane, or with a warning of a field, did no better than predicting no change, and those with a gap of over 6 eV were about 1.2 eV off. The work and the dipole are unchecked. About a fifth of the library was added after this comparison: most of its magnets, ordered alloys and semimetals, every crystal of over 24 atoms, and those with Pr, Nd or a noble gas.", "properties": {"valence offset": {"bar": "missed, with a mean error in a change of 0.92 eV, against a bar of 0.35 and 1.76 for predicting no change", "least_change_taken_as_resolved": "0.95 eV"}, "conduction offset": {"bar": "missed, with a mean error in a change of 0.70 eV, against a bar of 0.35 and 1.42 for predicting no change", "least_change_taken_as_resolved": "0.95 eV"}}}, "warnings": ["The 4f electrons of Lu are held in the core, as for a trivalent atom, by pslibrary's PAW files with an added f projector that was set by agreement with VASP.", "Only those faces of Lu₂O₃ that have small cells were tried, so it may have one of lower energy.", "Nothing tests how far the two crystals would react in time, or whether this interface could be grown. Other faces, endings or oxygen contents can give very different values."], "caution": "Some of these results are doubtful; see the notes after them.", "substrate": {"formula": "Lu2O3", "space_group": "Ia-3", "face": "(100)", "cells_in_the_ending": 1, "outer_planes_before_relaxing": "O, Lu₂ at 1.2 Å, Lu₂ at 1.6 Å, O₇ at 2.4 Å (the cut goes through a plane of O₈, and leaves it partly filled, with O)", "on_the_relaxed_bare_face": "each element's outermost atom lies at a depth of 0.0 Å for O and 1.2 Å for Lu", "hse06_gap_eV": 5.72, "r2scan_rvv10_gap_without_spin_orbit_coupling_eV": 4.64, "spin_orbit_coupling_included": true, "bare_ionisation_energy_eV": 5.88, "bare_electron_affinity_eV": 0.16}, "film": {"formula": "NaHF2", "space_group": "R-3m", "face": "(01-12)", "cells_in_the_ending": 1, "outer_planes_before_relaxing": "F, NaH at 0.4 Å, F at 0.9 Å, F at 2.7 Å", "on_the_relaxed_bare_face": "each element's outermost atom lies at a depth of 0.0 Å for F, 0.2 Å for H and 0.3 Å for Na", "note": "The lattice lengths are the unstrained crystal's, and the bare levels the strained film's.", "hse06_gap_eV": 9.41, "r2scan_rvv10_gap_without_spin_orbit_coupling_eV": 7.84, "spin_orbit_coupling_included": false, "bare_ionisation_energy_eV": 9.72, "bare_electron_affinity_eV": 0.31}, "fit": "6 cells of NaHF₂(01-12) on 1 of Lu₂O₃(100), with [01-1-1] along [001], in 104.8 Å² and 328 atoms; the film is strained by +3.1% and +1.6% in the plane and −1.0% along its normal", "values": {"valence_offset_eV": -4.11, "conduction_offset_eV": -0.41, "work_of_separation_J_per_m2": 1.35, "shortest_distance_across_A": 0.96, "interface_dipole_eV": -0.27, "alignment": "staggered (type II), with the lower conduction edge in NaHF₂ and the higher valence edge in Lu₂O₃"}, "standard_errors": {}, "definitions": {"valence_offset_eV": "The film's valence edge less the substrate's.", "conduction_offset_eV": "The film's conduction edge less the substrate's.", "work_of_separation_J_per_m2": "The energy to part the interface into two relaxed slabs, with the film still strained.", "shortest_distance_across_A": "The shortest distance between an atom of the substrate and one of the film.", "interface_dipole_eV": "How far joining raises the film's levels against the substrate's, from where a common vacuum level puts them."}, "search": ["the learned potential PET-MAD, with D3's dispersion, relaxed 48 placings of 2 pairs of endings, and has a work of separation of 1.39 J/m² for this one", "Lu₂O₃ ends, before relaxing and in one cell of its face, in O, Lu₂ at 1.2 Å, Lu₂ at 1.6 Å, O₇ at 2.4 Å (the cut goes through a plane of O₈, and leaves it partly filled, with O)", "NaHF₂ ends, before relaxing and in one cell of its face, in F, NaH at 0.4 Å, F at 0.9 Å, F at 2.7 Å"], "other_endings": ["in the same DFT with Lu₂O₃ ending in O₂, Lu₂ at 1.2 Å, Lu₂ at 1.6 Å, O₆ at 2.4 Å (the cut goes through a plane of O₈, and leaves it partly filled, with O₂), which ranks 0.32 J/m² behind: valence offset −3.06 eV, conduction offset +0.63 eV, dipole −1.15 eV and work of separation 0.96 J/m², with a bare ionisation energy of 7.80 eV for Lu₂O₃ and H–O nearest across (its joined cell's furthest atom, of F, moved 1.85 Å; less sure, for states deep in a bare slab's gap, a rearranged joined cell and the start of a reaction or of mixing)"], "bonding": "shortest distance across 0.96 Å (H–O, the film's atom first); contacts within 1.17 times their covalent radii and 0.7 Å of both atoms' shortest: H–O 1.0 per nm² at 0.96 Å, F–Lu 6.7 per nm² at 2.13–2.43 Å, Na–O 4.8 per nm² at 2.25–2.57 Å", "structure": {"cell_A": [[10.239, 0.0, 0.0], [0.0, 10.239, 0.0], [0.0, 0.0, 53.76]], "symbols": "O Lu Lu Lu Lu O O O O O O O O O O O Lu Lu Lu Lu Lu Lu Lu Lu O O O O O O O O O O O O Lu Lu Lu Lu Lu Lu Lu Lu O O O O O O O O O O O O Lu Lu Lu Lu Lu Lu Lu Lu O O O O O O O O O O O O Lu Lu Lu Lu Lu Lu Lu Lu O O O O O O O O O O O O Lu Lu Lu Lu Lu Lu Lu Lu O O O O O O O O O O O O Lu Lu Lu Lu Lu Lu Lu Lu O O O O O O O O O O O O Lu Lu Lu Lu Lu Lu Lu Lu O O O O O O O O O O O Lu Lu Lu Lu O F Na H F F Na H F F Na H F F Na H F F Na H F F Na H F F Na H F F Na H F F Na H F F Na H F F Na H F F Na H F F Na H F F Na H F F Na H F F Na H F F Na H F F Na H F F Na H F F Na H F F Na H F F Na H F F Na H F F Na H F F Na H F F Na H F F Na H F F Na H F F Na H F F Na H F F Na H F F Na H F F Na H F F Na H F F Na H F F Na H F F Na H F F Na H F F Na H F F Na H F F Na H F F Na H F", "substrate_atoms": 160, "positions_from_the_learned_potential_A": [[8.64, 6.4, 7.01], [4.77, 7.44, 8.22], [9.75, 7.62, 8.22], [2.53, 0.13, 8.56], [7.92, 5.1, 8.47], [1.36, 8.55, 8.95], [9.25, 3.62, 9.23], [6.37, 6.76, 9.17], [3.85, 1.58, 9.19], [3.63, 6.19, 9.28], [8.79, 9.01, 9.3], [6.96, 0.85, 9.44], [6.46, 4.0, 9.66], [1.24, 1.13, 9.75], [9.1, 6.34, 9.79], [4.07, 9.03, 9.31], [7.63, 7.8, 10.66], [7.76, 2.46, 10.4], [2.67, 2.43, 10.72], [2.55, 7.62, 10.62], [5.29, 0.43, 10.45], [10.12, 4.73, 10.77], [10.18, 9.93, 10.62], [5.22, 5.33, 10.63], [9.19, 1.22, 11.71], [4.03, 3.87, 11.68], [6.14, 9.03, 11.67], [1.13, 6.34, 11.62], [3.58, 1.1, 12.01], [1.57, 9.1, 11.93], [6.69, 6.24, 11.99], [8.69, 4.01, 12.05], [3.88, 6.68, 12.09], [6.37, 1.62, 12.08], [8.98, 8.69, 12.14], [1.26, 3.55, 12.0], [2.58, 5.12, 12.88], [7.64, 0.05, 12.87], [9.9, 2.55, 13.23], [0.33, 7.69, 13.22], [5.44, 7.68, 13.22], [4.82, 2.54, 13.22], [7.67, 5.12, 13.57], [2.56, 10.23, 13.55], [6.35, 3.56, 14.36], [3.89, 8.68, 14.36], [1.23, 1.56, 14.36], [9.01, 6.68, 14.36], [6.68, 9.13, 14.48], [8.68, 1.11, 14.48], [3.56, 4.01, 14.48], [1.56, 6.23, 14.48], [1.11, 9.01, 14.81], [6.23, 6.35, 14.81], [4.01, 1.23, 14.81], [9.13, 3.89, 14.81], [2.56, 2.56, 15.81], [2.56, 7.68, 15.81], [7.68, 7.68, 15.81], [7.68, 2.56, 15.81], [0.0, 5.46, 15.81], [5.12, 9.9, 15.81], [5.12, 4.78, 15.81], [0.0, 0.34, 15.81], [4.01, 6.35, 16.81], [9.13, 9.01, 16.81], [1.11, 3.89, 16.81], [6.23, 1.23, 16.81], [8.68, 6.23, 17.14], [6.68, 4.01, 17.14], [1.56, 1.11, 17.14], [3.56, 9.13, 17.14], [9.01, 1.56, 17.26], [1.23, 6.68, 17.26], [3.89, 3.56, 17.26], [6.35, 8.68, 17.26], [7.68, 0.0, 18.03], [2.56, 5.12, 18.03], [4.78, 7.68, 18.37], [5.46, 2.56, 18.37], [0.34, 2.56, 18.37], [9.9, 7.68, 18.37], [2.56, 0.0, 18.71], [7.68, 5.12, 18.71], [1.23, 8.68, 19.48], [9.01, 3.56, 19.48], [6.35, 6.68, 19.48], [3.89, 1.56, 19.48], [1.56, 4.01, 19.6], [3.56, 6.23, 19.6], [8.68, 9.13, 19.6], [6.68, 1.11, 19.6], [6.23, 3.89, 19.93], [1.11, 1.23, 19.93], [9.13, 6.35, 19.93], [4.01, 9.01, 19.93], [7.68, 7.68, 20.93], [7.68, 2.56, 20.93], [2.56, 2.56, 20.93], [2.56, 7.68, 20.93], [5.12, 0.34, 20.93], [0.0, 4.78, 20.93], [0.0, 9.9, 20.93], [5.12, 5.46, 20.93], [9.13, 1.23, 21.93], [4.01, 3.89, 21.93], [6.23, 9.01, 21.93], [1.11, 6.35, 21.93], [3.56, 1.11, 22.26], [1.56, 9.13, 22.26], [6.68, 6.23, 22.26], [8.68, 4.01, 22.26], [3.89, 6.68, 22.38], [6.35, 1.56, 22.38], [9.01, 8.68, 22.38], [1.23, 3.56, 22.38], [2.57, 5.11, 23.17], [7.68, 0.01, 23.18], [9.91, 2.56, 23.51], [0.33, 7.69, 23.53], [5.43, 7.7, 23.51], [4.79, 2.57, 23.51], [7.69, 5.15, 23.86], [2.57, 10.23, 23.84], [6.38, 3.58, 24.6], [3.87, 8.66, 24.62], [1.24, 1.57, 24.6], [9.01, 6.71, 24.81], [6.68, 9.14, 24.75], [8.67, 1.13, 24.77], [3.56, 4.01, 24.74], [1.55, 6.21, 24.71], [1.06, 9.03, 25.04], [6.23, 6.38, 25.06], [4.05, 1.23, 25.05], [9.16, 3.92, 25.08], [2.59, 2.47, 26.1], [2.54, 7.8, 26.25], [7.57, 7.81, 26.09], [7.7, 2.64, 26.09], [0.13, 5.48, 26.03], [5.01, 9.89, 26.2], [5.09, 4.87, 26.08], [0.01, 0.32, 26.11], [3.87, 6.3, 27.03], [9.04, 9.07, 27.11], [1.13, 3.88, 27.09], [6.2, 1.27, 27.2], [6.69, 4.1, 27.4], [1.48, 1.16, 27.4], [3.45, 9.28, 27.35], [8.98, 1.66, 27.64], [1.1, 6.66, 27.55], [3.89, 3.51, 27.57], [6.34, 8.72, 27.57], [7.65, 10.22, 28.24], [2.51, 5.17, 28.23], [5.59, 2.79, 28.54], [0.48, 2.46, 28.61], [1.24, 4.2, 29.82], [4.0, 5.55, 46.75], [2.58, 3.84, 46.43], [5.07, 5.55, 46.51], [1.1, 5.55, 46.21], [2.62, 3.84, 44.18], [1.13, 5.54, 43.89], [3.7, 3.84, 43.82], [4.78, 3.84, 43.48], [1.34, 5.54, 41.64], [4.95, 3.84, 41.2], [2.39, 5.54, 41.2], [3.43, 5.54, 40.76], [5.29, 3.84, 38.99], [3.77, 5.54, 38.55], [1.21, 3.84, 38.55], [2.26, 7.25, 38.11], [4.12, 5.54, 36.34], [2.6, 3.84, 35.9], [5.16, 5.54, 35.9], [1.09, 5.54, 35.46], [2.81, 3.79, 33.5], [1.38, 5.59, 33.34], [3.93, 3.84, 33.31], [4.92, 6.86, 32.73], [1.64, 6.44, 31.31], [4.56, 8.07, 28.94], [2.45, 6.36, 30.75], [3.53, 6.17, 29.94], [9.12, 5.55, 46.75], [7.7, 3.84, 46.43], [10.19, 5.55, 46.51], [6.22, 5.55, 46.21], [7.74, 3.84, 44.18], [6.25, 5.54, 43.89], [8.82, 3.84, 43.82], [9.9, 3.84, 43.48], [6.46, 5.54, 41.64], [10.07, 3.84, 41.2], [7.5, 5.54, 41.2], [8.55, 5.54, 40.76], [0.17, 3.84, 38.99], [8.89, 5.54, 38.55], [6.33, 3.84, 38.55], [7.38, 7.25, 38.11], [9.24, 5.54, 36.34], [7.72, 3.84, 35.9], [0.04, 5.54, 35.9], [6.21, 5.54, 35.46], [8.02, 3.72, 33.59], [6.67, 5.54, 33.29], [9.06, 3.82, 33.2], [9.95, 7.06, 32.89], [7.14, 5.29, 30.89], [10.15, 7.97, 28.94], [7.76, 5.91, 30.04], [8.49, 6.38, 29.41], [4.0, 2.13, 46.75], [2.58, 0.42, 46.43], [5.07, 2.13, 46.51], [1.1, 2.13, 46.21], [2.62, 0.42, 44.18], [1.13, 2.13, 43.89], [3.7, 0.42, 43.82], [4.78, 0.42, 43.48], [1.34, 2.13, 41.64], [4.95, 0.42, 41.2], [2.39, 2.13, 41.2], [3.43, 2.13, 40.76], [5.29, 0.42, 38.99], [3.77, 2.13, 38.55], [1.21, 0.42, 38.55], [2.26, 3.84, 38.11], [4.12, 2.13, 36.34], [2.6, 0.42, 35.9], [5.16, 2.13, 35.9], [1.09, 2.13, 35.46], [2.69, 0.43, 33.43], [1.18, 2.15, 33.25], [3.8, 0.44, 33.16], [5.03, 3.93, 33.09], [1.36, 1.64, 30.49], [4.94, 5.11, 31.18], [1.58, 3.78, 30.61], [4.54, 3.0, 30.4], [9.12, 2.13, 46.75], [7.7, 0.42, 46.43], [10.19, 2.13, 46.51], [6.22, 2.13, 46.21], [7.74, 0.42, 44.18], [6.25, 2.13, 43.89], [8.82, 0.42, 43.82], [9.9, 0.42, 43.48], [6.46, 2.13, 41.64], [10.07, 0.42, 41.2], [7.5, 2.13, 41.2], [8.55, 2.13, 40.76], [0.17, 0.42, 38.99], [8.89, 2.13, 38.55], [6.33, 0.42, 38.55], [7.38, 3.84, 38.11], [9.24, 2.13, 36.34], [7.72, 0.42, 35.9], [0.04, 2.13, 35.9], [6.21, 2.13, 35.46], [7.76, 0.37, 33.5], [6.34, 2.12, 33.23], [8.85, 0.36, 33.38], [10.13, 3.96, 32.77], [7.0, 1.57, 29.9], [9.73, 5.2, 30.92], [8.1, 2.15, 30.19], [9.03, 2.52, 30.42], [4.0, 8.96, 46.75], [2.58, 7.25, 46.43], [5.07, 8.96, 46.51], [1.1, 8.96, 46.21], [2.62, 7.25, 44.18], [1.13, 8.96, 43.89], [3.7, 7.25, 43.82], [4.78, 7.25, 43.48], [1.34, 8.96, 41.64], [4.95, 7.25, 41.2], [2.39, 8.96, 41.2], [3.43, 8.96, 40.76], [5.29, 7.25, 38.99], [3.77, 8.96, 38.55], [1.21, 7.25, 38.55], [2.26, 0.42, 38.11], [4.12, 8.96, 36.34], [2.6, 7.25, 35.9], [5.16, 8.96, 35.9], [1.09, 8.96, 35.46], [2.9, 7.27, 33.68], [1.25, 8.79, 33.13], [3.91, 7.06, 33.2], [4.85, 0.51, 32.75], [1.03, 8.96, 30.66], [3.47, 1.06, 30.88], [2.23, 9.02, 30.56], [3.3, 9.13, 30.58], [9.12, 8.96, 46.75], [7.7, 7.25, 46.43], [10.19, 8.96, 46.51], [6.22, 8.96, 46.21], [7.74, 7.25, 44.18], [6.25, 8.96, 43.89], [8.82, 7.25, 43.82], [9.9, 7.25, 43.48], [6.46, 8.96, 41.64], [10.07, 7.25, 41.2], [7.5, 8.96, 41.2], [8.55, 8.96, 40.76], [0.17, 7.25, 38.99], [8.89, 8.96, 38.55], [6.33, 7.25, 38.55], [7.38, 0.42, 38.11], [9.24, 8.96, 36.34], [7.72, 7.25, 35.9], [0.04, 8.96, 35.9], [6.21, 8.96, 35.46], [7.83, 7.37, 33.62], [6.15, 8.84, 33.12], [8.93, 7.24, 33.25], [10.01, 0.38, 33.18], [6.33, 8.46, 30.81], [9.93, 0.35, 31.04], [7.23, 8.74, 30.54], [8.43, 9.34, 30.08]], "relaxed_positions_A": [[8.64, 6.4, 7.01], [4.77, 7.44, 8.22], [9.75, 7.62, 8.22], [2.53, 0.13, 8.56], [7.92, 5.1, 8.47], [1.36, 8.55, 8.95], [9.25, 3.62, 9.23], [6.37, 6.76, 9.17], [3.85, 1.58, 9.19], [3.63, 6.19, 9.28], [8.79, 9.01, 9.3], [6.96, 0.85, 9.44], [6.46, 4.0, 9.66], [1.24, 1.13, 9.75], [9.1, 6.34, 9.79], [4.07, 9.03, 9.31], [7.63, 7.8, 10.66], [7.76, 2.46, 10.4], [2.67, 2.43, 10.72], [2.55, 7.62, 10.62], [5.29, 0.43, 10.45], [10.12, 4.73, 10.77], [10.18, 9.93, 10.62], [5.22, 5.33, 10.63], [9.19, 1.22, 11.71], [4.03, 3.87, 11.68], [6.14, 9.03, 11.67], [1.13, 6.34, 11.62], [3.58, 1.1, 12.01], [1.57, 9.1, 11.93], [6.69, 6.24, 11.99], [8.69, 4.01, 12.05], [3.88, 6.68, 12.09], [6.37, 1.62, 12.08], [8.98, 8.69, 12.14], [1.26, 3.55, 12.0], [2.58, 5.12, 12.88], [7.64, 0.05, 12.87], [9.9, 2.55, 13.23], [0.33, 7.69, 13.22], [5.44, 7.68, 13.22], [4.82, 2.54, 13.22], [7.67, 5.12, 13.57], [2.56, 10.23, 13.55], [6.35, 3.56, 14.36], [3.89, 8.68, 14.36], [1.23, 1.56, 14.36], [9.01, 6.68, 14.36], [6.68, 9.13, 14.48], [8.68, 1.11, 14.48], [3.56, 4.01, 14.48], [1.56, 6.23, 14.48], [1.11, 9.01, 14.81], [6.23, 6.35, 14.81], [4.01, 1.23, 14.81], [9.13, 3.89, 14.81], [2.56, 2.56, 15.81], [2.56, 7.68, 15.81], [7.68, 7.68, 15.81], [7.68, 2.56, 15.81], [0.0, 5.46, 15.81], [5.12, 9.9, 15.81], [5.12, 4.78, 15.81], [0.0, 0.34, 15.81], [4.01, 6.35, 16.81], [9.13, 9.01, 16.81], [1.11, 3.89, 16.81], [6.23, 1.23, 16.81], [8.68, 6.23, 17.14], [6.68, 4.01, 17.14], [1.56, 1.11, 17.14], [3.56, 9.13, 17.14], [9.01, 1.56, 17.26], [1.23, 6.68, 17.26], [3.89, 3.56, 17.26], [6.35, 8.68, 17.26], [7.68, 0.0, 18.03], [2.56, 5.12, 18.03], [4.78, 7.68, 18.37], [5.46, 2.56, 18.37], [0.34, 2.56, 18.37], [9.9, 7.68, 18.37], [2.56, 0.0, 18.71], [7.68, 5.12, 18.71], [1.23, 8.68, 19.48], [9.01, 3.56, 19.48], [6.35, 6.68, 19.48], [3.89, 1.56, 19.48], [1.56, 4.01, 19.6], [3.56, 6.23, 19.6], [8.68, 9.13, 19.6], [6.68, 1.11, 19.6], [6.23, 3.89, 19.93], [1.11, 1.23, 19.93], [9.13, 6.35, 19.93], [4.01, 9.01, 19.93], [7.68, 7.68, 20.93], [7.68, 2.56, 20.93], [2.56, 2.56, 20.93], [2.56, 7.68, 20.93], [5.12, 0.34, 20.93], [0.0, 4.78, 20.93], [0.0, 9.9, 20.93], [5.12, 5.46, 20.93], [9.13, 1.23, 21.93], [4.01, 3.89, 21.93], [6.23, 9.01, 21.93], [1.11, 6.35, 21.93], [3.56, 1.11, 22.26], [1.56, 9.13, 22.26], [6.68, 6.23, 22.26], [8.68, 4.01, 22.26], [3.89, 6.68, 22.38], [6.35, 1.56, 22.38], [9.01, 8.68, 22.38], [1.23, 3.56, 22.38], [2.57, 5.12, 23.14], [7.68, 0.02, 23.15], [9.9, 2.56, 23.48], [0.35, 7.7, 23.5], [5.43, 7.7, 23.48], [4.78, 2.57, 23.49], [7.69, 5.15, 23.84], [2.56, 10.23, 23.83], [6.37, 3.6, 24.57], [3.87, 8.68, 24.59], [1.23, 1.56, 24.58], [9.02, 6.7, 24.77], [6.67, 9.15, 24.7], [8.66, 1.15, 24.73], [3.55, 4.0, 24.71], [1.57, 6.23, 24.67], [1.07, 9.04, 25.02], [6.24, 6.39, 25.04], [4.02, 1.24, 25.02], [9.15, 3.92, 25.05], [2.58, 2.49, 26.04], [2.54, 7.8, 26.18], [7.57, 7.84, 26.01], [7.7, 2.64, 26.03], [0.15, 5.47, 25.95], [5.0, 9.88, 26.13], [5.09, 4.86, 26.02], [0.02, 0.35, 26.05], [3.86, 6.28, 26.95], [9.03, 9.1, 27.01], [1.13, 3.88, 27.02], [6.21, 1.28, 27.09], [6.66, 4.08, 27.34], [1.47, 1.2, 27.36], [3.47, 9.24, 27.3], [8.99, 1.67, 27.56], [1.11, 6.64, 27.47], [3.88, 3.51, 27.5], [6.36, 8.73, 27.49], [7.65, 10.24, 28.13], [2.51, 5.17, 28.13], [5.57, 2.76, 28.43], [0.46, 2.48, 28.54], [1.27, 4.21, 29.73], [3.98, 5.43, 46.64], [2.55, 3.72, 46.33], [5.04, 5.43, 46.41], [1.07, 5.43, 46.11], [2.59, 3.72, 44.08], [1.1, 5.42, 43.79], [3.67, 3.72, 43.72], [4.75, 3.72, 43.38], [1.31, 5.42, 41.54], [4.92, 3.72, 41.1], [2.36, 5.42, 41.1], [3.41, 5.43, 40.66], [5.26, 3.72, 38.89], [3.75, 5.43, 38.45], [1.19, 3.72, 38.45], [2.24, 7.13, 38.01], [4.09, 5.42, 36.24], [2.58, 3.72, 35.8], [5.14, 5.42, 35.8], [1.06, 5.43, 35.36], [2.82, 3.68, 33.48], [1.45, 5.47, 33.26], [3.96, 3.75, 33.27], [4.93, 6.77, 32.67], [1.79, 6.4, 31.32], [4.6, 7.94, 28.77], [2.56, 6.32, 30.7], [3.56, 6.07, 29.83], [9.1, 5.43, 46.64], [7.67, 3.72, 46.33], [10.16, 5.43, 46.41], [6.19, 5.43, 46.11], [7.71, 3.72, 44.08], [6.22, 5.42, 43.79], [8.79, 3.72, 43.72], [9.87, 3.72, 43.38], [6.43, 5.42, 41.54], [10.04, 3.72, 41.1], [7.48, 5.42, 41.1], [8.53, 5.43, 40.66], [0.14, 3.72, 38.89], [8.87, 5.43, 38.45], [6.31, 3.72, 38.45], [7.35, 7.13, 38.01], [9.21, 5.42, 36.24], [7.7, 3.72, 35.8], [0.02, 5.42, 35.8], [6.18, 5.43, 35.36], [8.03, 3.62, 33.53], [6.7, 5.44, 33.18], [9.08, 3.74, 33.12], [9.96, 6.92, 32.79], [7.13, 5.25, 30.92], [10.11, 7.98, 28.79], [7.78, 5.9, 30.1], [8.53, 6.38, 29.49], [3.98, 2.02, 46.64], [2.55, 0.31, 46.33], [5.04, 2.02, 46.41], [1.07, 2.01, 46.11], [2.59, 0.31, 44.08], [1.1, 2.01, 43.79], [3.67, 0.31, 43.72], [4.75, 0.31, 43.38], [1.31, 2.01, 41.54], [4.92, 0.31, 41.1], [2.36, 2.01, 41.1], [3.41, 2.01, 40.66], [5.26, 0.3, 38.89], [3.75, 2.01, 38.45], [1.19, 0.31, 38.45], [2.24, 3.72, 38.01], [4.09, 2.01, 36.24], [2.58, 0.31, 35.8], [5.14, 2.01, 35.8], [1.06, 2.01, 35.36], [2.7, 0.32, 33.38], [1.22, 2.05, 33.09], [3.79, 0.36, 33.02], [5.04, 3.84, 33.03], [1.35, 1.62, 30.4], [4.94, 4.99, 31.09], [1.67, 3.77, 30.49], [4.57, 2.89, 30.31], [9.1, 2.02, 46.64], [7.67, 0.31, 46.33], [10.16, 2.02, 46.41], [6.19, 2.01, 46.11], [7.71, 0.31, 44.08], [6.22, 2.01, 43.79], [8.79, 0.31, 43.72], [9.87, 0.31, 43.38], [6.43, 2.01, 41.54], [10.04, 0.31, 41.1], [7.48, 2.01, 41.1], [8.53, 2.01, 40.66], [0.14, 0.3, 38.89], [8.87, 2.01, 38.45], [6.31, 0.31, 38.45], [7.35, 3.72, 38.01], [9.21, 2.01, 36.24], [7.7, 0.31, 35.8], [0.02, 2.01, 35.8], [6.18, 2.01, 35.36], [7.77, 0.28, 33.45], [6.36, 2.02, 33.08], [8.87, 0.26, 33.29], [10.14, 3.89, 32.7], [6.96, 1.55, 29.76], [9.91, 5.38, 30.94], [8.1, 2.1, 30.06], [9.04, 2.41, 30.31], [3.98, 8.84, 46.64], [2.55, 7.13, 46.33], [5.04, 8.84, 46.41], [1.07, 8.84, 46.11], [2.59, 7.13, 44.08], [1.1, 8.84, 43.79], [3.67, 7.13, 43.72], [4.75, 7.13, 43.38], [1.31, 8.84, 41.54], [4.92, 7.13, 41.1], [2.36, 8.84, 41.1], [3.41, 8.84, 40.66], [5.26, 7.13, 38.89], [3.75, 8.84, 38.45], [1.19, 7.13, 38.45], [2.24, 0.31, 38.01], [4.09, 8.84, 36.24], [2.58, 7.13, 35.8], [5.14, 8.84, 35.8], [1.06, 8.84, 35.36], [2.92, 7.18, 33.65], [1.3, 8.67, 32.97], [3.95, 6.97, 33.14], [4.83, 0.43, 32.6], [1.01, 8.86, 30.58], [3.45, 0.9, 30.53], [2.24, 8.86, 30.49], [3.29, 8.94, 30.55], [9.1, 8.84, 46.64], [7.67, 7.13, 46.33], [10.16, 8.84, 46.41], [6.19, 8.84, 46.11], [7.71, 7.13, 44.08], [6.22, 8.84, 43.79], [8.79, 7.13, 43.72], [9.87, 7.13, 43.38], [6.43, 8.84, 41.54], [10.04, 7.13, 41.1], [7.48, 8.84, 41.1], [8.53, 8.84, 40.66], [0.14, 7.13, 38.89], [8.87, 8.84, 38.45], [6.31, 7.13, 38.45], [7.35, 0.31, 38.01], [9.21, 8.84, 36.24], [7.7, 7.13, 35.8], [0.02, 8.84, 35.8], [6.18, 8.84, 35.36], [7.86, 7.28, 33.56], [6.17, 8.77, 33.01], [8.95, 7.13, 33.17], [10.01, 0.27, 33.07], [6.37, 8.41, 30.75], [9.95, 0.29, 30.92], [7.24, 8.7, 30.43], [8.41, 9.38, 29.94]], "largest_force_eV_per_A": 0.076}, "notes_on_the_results": {"known_limit": "Where our DFT code holds a lanthanide's 4f shell in the core, it uses pslibrary's PAW files with an added f projector. That projector was set by agreement with VASP, so a repeat in VASP isn't wholly independent. Our DFT code often warns that a k-mesh, which is shifted off Γ, lacks the crystal's symmetry. For 107 bulk crystals with that warning, the HSE06 gaps were within 0.1 eV of VASP's. Its effect on the slabs is untested. ", "warnings": ["Alone, the slab of Lu₂O₃ has states deep in its gap, as a face that isn't fully reconstructed does. Its bare levels, the dipole and the work may therefore be far from a real surface's, and so may the line-up where the crystals hardly bond.", "In the slab of NaHF₂, the elements' potentials have shifted from the bulk's by amounts that differ by 0.30 eV, and their mean places its edges.", "The joined cell has rearranged, moving an atom of H in NaHF₂ by 2.1 Å, and another search could end elsewhere.", "The crystals have begun to react or mix, and the values include that. These atoms have lost at least half of their shortest bonds to their own crystal, and are bonded to the other: 2 F of NaHF₂ (from H to Lu) and 1 H of NaHF₂ (from F to O)."]}, "run_times": ["structure search with the learned potential PET-MAD and D3 (328 atoms): 1,724 s on 16 vCPUs (AMD EPYC).", "r²SCAN+rVV10 potentials and edges of a bulk crystal in our DFT code (40 atoms): 13 s on 16 vCPUs (AMD EPYC).", "HSE06 band edges of a bulk crystal in our DFT code (40 atoms): 102 s on 60 vCPUs (AMD EPYC).", "r²SCAN+rVV10 potentials and edges of a bulk crystal in our DFT code (4 atoms): 4 s on 16 vCPUs (AMD EPYC).", "HSE06 band edges of a bulk crystal in our DFT code (4 atoms): 9 s on 16 vCPUs (Intel Xeon).", "r²SCAN+rVV10 relaxation of a slab in our DFT code, 7 runs (160 to 328 atoms): 656 to 4,843 s each on 16 vCPUs (AMD EPYC).", "r²SCAN+rVV10 single point of a slab in our DFT code, 4 runs (160 to 328 atoms): 198 to 1,448 s each on 16 vCPUs (AMD EPYC).", "r²SCAN+rVV10 relaxation of a slab in our DFT code (168 atoms): 84 s on 16 vCPUs (AMD EPYC).", "r²SCAN+rVV10 single point of a slab in our DFT code (168 atoms): 38 s on 16 vCPUs (AMD EPYC)."]}